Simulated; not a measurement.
{"material": "P6₃/mmc BN(0001) on P4/nmm BiOBr(001)", "family": "junctions of semiconductors and insulators", "design": {"substrate": "BiOBr", "film": "BN", "fit": 1}, "method": "One abrupt interface between two stoichiometric slabs in vacuum, at 0 K, with the film strained to the substrate. Indices are on the axes of each space group's standard setting. Each crystal was relaxed beforehand in r²SCAN+rVV10 in VASP. The learned potential PET-MAD ranked its faces and endings, and with D3 chose the arrangement, and but for magnetic metals and some other magnets set the film's thinning and inner displacements and each slab's far face, which DFT holds as they are. r²SCAN+rVV10 in our DFT code (PAW, 480 eV, dipole correction) relaxed up to 6 Å on each side of the interface, and the same atoms of each slab alone, for up to three pairs of endings. The values are those of the pair with the highest work of separation less the cost of its two cuts, which is the potential's less what the bare slabs gain in DFT. Band edges are those of the unstrained bulk crystals in HSE06, plus any spin–orbit shift, lined up by the atoms' potentials in each slab's middle, and followed to the interface along any field there. The spin–orbit shifts of BiOBr are HSE06's own, on that build. They're how far the whole zone's edges move, against the mean potential, when the coupling is turned on.", "check_against_measurements": {"summary": "The valence offsets were compared with published measurements on 103 pairs, whatever face was measured, and the conduction offsets on 40, many of them derived from measured gaps. They were 0.91 and 0.93 eV off (root mean square). Half of the valence offsets were within 0.38 eV, but 19 missed by over 1 eV, and the worst by 3.9 eV. Sorted afterwards, those with a face that is said to be made neutral by a partly filled plane, or with a warning of a field, did no better than predicting no change, and those with a gap of over 6 eV were about 1.2 eV off. The work and the dipole are unchecked. About a fifth of the library was added after this comparison: most of its magnets, ordered alloys and semimetals, every crystal of over 24 atoms, and those with Pr, Nd or a noble gas.", "properties": {"valence offset": {"bar": "missed, with a mean error in a change of 0.92 eV, against a bar of 0.35 and 1.76 for predicting no change", "least_change_taken_as_resolved": "0.95 eV"}, "conduction offset": {"bar": "missed, with a mean error in a change of 0.70 eV, against a bar of 0.35 and 1.42 for predicting no change", "least_change_taken_as_resolved": "0.95 eV"}}}, "warnings": ["Nothing tests how far the two crystals would react in time, or whether this interface could be grown. Other faces, endings or oxygen contents can give very different values."], "caution": "Some of these results are doubtful; see the notes after them.", "substrate": {"formula": "BiOBr", "space_group": "P4/nmm", "lattice_lengths_A": [3.926, 3.926, 8.146], "face": "(001)", "cells_in_the_ending": 1, "outer_planes_before_relaxing": "Br, Bi at 1.5 Å, O₂ at 2.8 Å", "on_the_relaxed_bare_face": "each element's outermost atom lies at a depth of 0.0 Å for Br, 1.6 Å for Bi and 2.8 Å for O", "hse06_gap_eV": 2.68, "r2scan_rvv10_gap_without_spin_orbit_coupling_eV": 2.52, "spin_orbit_coupling_included": true, "bare_ionisation_energy_eV": 7.83, "bare_electron_affinity_eV": 5.15}, "film": {"formula": "BN", "space_group": "P6_3/mmc", "lattice_lengths_A": [2.502, 2.502, 6.471], "face": "(0001)", "cells_in_the_ending": 1, "outer_planes_before_relaxing": "BN, BN at 3.2 Å", "on_the_relaxed_bare_face": "each element's outermost atom lies at a depth of 0.0 Å for N and 0.1 Å for B", "note": "The lattice lengths are the unstrained crystal's, and the bare levels the strained film's.", "hse06_gap_eV": 5.5, "r2scan_rvv10_gap_without_spin_orbit_coupling_eV": 4.72, "spin_orbit_coupling_included": false, "bare_ionisation_energy_eV": 6.27, "bare_electron_affinity_eV": 0.77}, "fit": "15 cells of BN(0001) on 5 of BiOBr(001), with [25-70] along [120], in 77.1 Å² and 270 atoms; the film is strained by −0.8% and −4.5% in the plane and −1.6% along its normal", "values": {"valence_offset_eV": 1.42, "conduction_offset_eV": 4.24, "work_of_separation_J_per_m2": 0.27, "shortest_distance_across_A": 3.31, "interface_dipole_eV": -0.14, "alignment": "staggered (type II), with the lower conduction edge in BiOBr and the higher valence edge in BN"}, "standard_errors": {}, "definitions": {"valence_offset_eV": "The film's valence edge less the substrate's.", "conduction_offset_eV": "The film's conduction edge less the substrate's.", "work_of_separation_J_per_m2": "The energy to part the interface into two relaxed slabs, with the film still strained.", "shortest_distance_across_A": "The shortest distance between an atom of the substrate and one of the film.", "interface_dipole_eV": "How far joining raises the film's levels against the substrate's, from where a common vacuum level puts them."}, "search": ["the learned potential PET-MAD, with D3's dispersion, relaxed 32 placings, and has a work of separation of 0.37 J/m² for this one", "BiOBr ends, before relaxing and in one cell of its face, in Br, Bi at 1.5 Å, O₂ at 2.8 Å", "BN ends, before relaxing and in one cell of its face, in BN, BN at 3.2 Å"], "other_endings": [], "bonding": "shortest distance across 3.31 Å (B–Br, the film's atom first); contacts within 1.17 times their covalent radii and 0.7 Å of both atoms' shortest: none", "structure": {"cell_A": [[3.926, 7.851, 0.0], [-7.851, 3.926, 0.0], [0.0, 0.0, 56.0]], "symbols": "Br Bi O O Bi Br Br Bi O O Bi Br Br Bi O O Bi Br Br Bi O O Bi Br Br Bi O O Bi Br Br Bi O O Bi Br Br Bi O O Bi Br Br Bi O O Bi Br Br Bi O O Bi Br Br Bi O O Bi Br Br Bi O O Bi Br Br Bi O O Bi Br Br Bi O O Bi Br Br Bi O O Bi Br Br Bi O O Bi Br B N B N B N B N B N B N B N B N B N B N B N B N B N B N B N B N B N B N B N B N B N B N B N B N B N B N B N B N B N B N B N B N B N B N B N B N B N B N B N B N B N B N B N B N B N B N B N B N B N B N B N B N B N B N B N B N B N B N B N B N B N B N B N B N B N B N B N B N B N B N B N B N B N B N B N B N B N B N B N B N B N B N B N B N B N B N B N B N B N B N", "substrate_atoms": 90, "positions_from_the_learned_potential_A": [[-1.97, 3.93, 7.26], [-3.93, 5.89, 8.85], [-3.93, 3.93, 10.09], [-1.97, 5.89, 10.09], [-1.97, 3.93, 11.34], [-3.93, 5.89, 12.88], [-1.96, 3.93, 15.43], [-3.93, 5.89, 16.98], [-3.93, 3.93, 18.23], [-1.96, 5.89, 18.23], [-1.96, 3.93, 19.48], [-3.93, 5.89, 21.03], [-1.96, 3.93, 23.58], [-3.93, 5.89, 25.09], [-3.92, 3.93, 26.35], [-1.96, 5.89, 26.35], [-1.96, 3.93, 27.58], [-3.93, 5.89, 29.15], [-1.97, 7.86, 7.26], [-3.93, 9.81, 8.85], [-3.93, 7.85, 10.09], [-1.97, 9.82, 10.09], [-1.97, 7.85, 11.34], [-3.93, 9.81, 12.88], [-1.96, 7.85, 15.43], [-3.93, 9.81, 16.98], [-3.93, 7.85, 18.23], [-1.96, 9.81, 18.23], [-1.96, 7.85, 19.48], [-3.93, 9.81, 21.03], [-1.96, 7.85, 23.58], [-3.93, 9.82, 25.09], [-3.93, 7.85, 26.35], [-1.96, 9.82, 26.35], [-1.97, 7.86, 27.57], [-3.93, 9.8, 29.2], [-5.89, 3.93, 7.26], [-0.01, 1.96, 8.85], [-0.0, 0.0, 10.09], [-5.89, 5.89, 10.09], [-5.89, 3.93, 11.34], [0.0, 1.96, 12.88], [-5.89, 3.93, 15.43], [0.0, 1.96, 16.98], [0.0, 0.0, 18.23], [-5.89, 5.89, 18.23], [-5.89, 3.93, 19.48], [0.0, 1.96, 21.03], [-5.89, 3.93, 23.58], [-0.0, 1.96, 25.1], [3.92, 7.85, 26.35], [-5.89, 5.89, 26.35], [-5.89, 3.93, 27.57], [0.01, 1.95, 29.19], [1.96, 3.93, 7.26], [-0.01, 5.89, 8.85], [-0.0, 3.93, 10.09], [1.96, 5.89, 10.09], [1.96, 3.93, 11.34], [0.0, 5.89, 12.88], [-5.89, 7.85, 15.43], [0.0, 5.89, 16.98], [0.0, 3.93, 18.23], [1.96, 5.89, 18.23], [-5.89, 7.85, 19.48], [0.0, 5.89, 21.03], [-5.89, 7.85, 23.58], [-0.0, 5.89, 25.09], [-0.0, 3.93, 26.35], [1.96, 5.89, 26.36], [1.96, 3.93, 27.58], [0.0, 5.89, 29.19], [1.96, 7.86, 7.26], [-0.01, 9.81, 8.85], [-0.0, 7.85, 10.09], [-1.97, 1.96, 10.09], [1.96, 7.85, 11.34], [-3.93, 1.96, 12.88], [1.96, 7.85, 15.43], [-3.93, 1.96, 16.98], [0.0, 7.85, 18.23], [-1.96, 1.96, 18.23], [1.96, 7.85, 19.48], [-3.93, 1.96, 21.03], [1.96, 7.85, 23.58], [-0.0, 9.81, 25.1], [0.0, 7.85, 26.35], [-1.96, 1.96, 26.35], [1.96, 7.85, 27.58], [-3.91, 1.98, 29.16], [-5.96, 4.59, 48.74], [-7.28, 4.15, 48.74], [-7.26, 4.17, 45.46], [-5.94, 4.61, 45.46], [-5.96, 4.61, 42.18], [-7.28, 4.17, 42.18], [-7.28, 4.17, 39.0], [-5.95, 4.61, 39.0], [-5.97, 4.58, 35.72], [-7.29, 4.14, 35.77], [-7.25, 4.15, 32.49], [-5.93, 4.59, 32.37], [-3.6, 4.07, 48.74], [-4.92, 3.63, 48.74], [-4.91, 3.65, 45.46], [-3.58, 4.09, 45.46], [-3.6, 4.08, 42.18], [-4.92, 3.64, 42.18], [-4.92, 3.64, 39.0], [-3.6, 4.09, 39.0], [-3.62, 4.05, 35.66], [-4.94, 3.61, 35.67], [-4.89, 3.62, 32.32], [-3.57, 4.06, 32.3], [-1.25, 3.55, 48.74], [-2.57, 3.1, 48.74], [-2.55, 3.13, 45.46], [-1.23, 3.57, 45.46], [-1.25, 3.56, 42.18], [-2.57, 3.12, 42.18], [-2.57, 3.12, 39.0], [-1.24, 3.56, 39.0], [-1.26, 3.53, 35.72], [-2.58, 3.09, 35.68], [-2.53, 3.1, 32.37], [-1.21, 3.54, 32.41], [-3.6, 10.61, 48.74], [2.93, 6.25, 48.74], [2.95, 6.27, 45.46], [-3.58, 10.63, 45.46], [-3.6, 10.63, 42.18], [2.93, 6.26, 42.18], [2.93, 6.26, 39.0], [-3.6, 10.63, 39.0], [-3.61, 10.6, 35.77], [2.91, 6.23, 35.82], [2.96, 6.24, 32.57], [-3.57, 10.61, 32.54], [-1.25, 10.09, 48.74], [-2.57, 9.65, 48.74], [-2.55, 9.67, 45.46], [-1.23, 10.11, 45.46], [-1.25, 10.1, 42.18], [-2.57, 9.66, 42.18], [-2.57, 9.66, 39.0], [-1.24, 10.1, 39.0], [-1.26, 10.07, 35.69], [-2.58, 9.63, 35.73], [-2.54, 9.64, 32.41], [-1.22, 10.08, 32.35], [-2.82, 1.71, 48.74], [-0.21, 9.12, 48.74], [-0.2, 9.15, 45.46], [-2.8, 1.74, 45.46], [-2.82, 1.73, 42.18], [-0.21, 9.14, 42.18], [-0.21, 9.14, 39.0], [-2.81, 1.73, 39.0], [-2.83, 1.7, 35.71], [-0.23, 9.11, 35.7], [-0.18, 9.12, 32.39], [-2.78, 1.71, 32.45], [-0.46, 1.19, 48.74], [2.14, 8.6, 48.74], [2.16, 8.62, 45.46], [-0.44, 1.21, 45.46], [-0.46, 1.21, 42.18], [2.14, 8.62, 42.18], [2.14, 8.62, 39.0], [-0.46, 1.21, 39.0], [-0.47, 1.18, 35.77], [2.13, 8.59, 35.77], [2.18, 8.6, 32.52], [-0.43, 1.18, 32.56], [-5.17, 8.78, 48.74], [1.36, 4.41, 48.74], [1.38, 4.44, 45.46], [-5.15, 8.8, 45.46], [-5.17, 8.8, 42.18], [1.36, 4.43, 42.18], [1.36, 4.43, 39.0], [-5.17, 8.8, 39.0], [-5.19, 8.77, 35.8], [1.34, 4.4, 35.8], [1.39, 4.41, 32.57], [-5.14, 8.77, 32.58], [-2.82, 8.26, 48.74], [-4.14, 7.82, 48.74], [-4.12, 7.84, 45.46], [-2.8, 8.28, 45.46], [-2.82, 8.27, 42.18], [-4.14, 7.83, 42.18], [-4.14, 7.83, 39.0], [-2.81, 8.27, 39.0], [-2.83, 8.24, 35.73], [-4.15, 7.8, 35.76], [-4.11, 7.81, 32.46], [-2.79, 8.25, 32.38], [-0.46, 7.73, 48.74], [-1.78, 7.29, 48.74], [-1.77, 7.31, 45.46], [-0.44, 7.75, 45.46], [-0.46, 7.75, 42.18], [-1.78, 7.31, 42.18], [-1.78, 7.31, 39.0], [-0.46, 7.75, 39.0], [-0.47, 7.72, 35.72], [-1.8, 7.28, 35.7], [-1.75, 7.28, 32.37], [-0.43, 7.73, 32.43], [1.89, 7.21, 48.74], [0.57, 6.77, 48.74], [0.59, 6.79, 45.46], [1.91, 7.23, 45.46], [1.89, 7.23, 42.18], [0.57, 6.78, 42.18], [0.57, 6.78, 39.0], [1.9, 7.23, 39.0], [1.88, 7.2, 35.8], [0.56, 6.76, 35.78], [0.6, 6.76, 32.53], [1.93, 7.2, 32.57], [-4.39, 6.42, 48.74], [-5.71, 5.98, 48.74], [-5.69, 6.01, 45.46], [-4.37, 6.45, 45.46], [-4.39, 6.44, 42.18], [-5.71, 6.0, 42.18], [-5.71, 6.0, 39.0], [-4.38, 6.44, 39.0], [-4.4, 6.41, 35.71], [-5.72, 5.97, 35.73], [-5.68, 5.98, 32.44], [-4.35, 6.42, 32.44], [-2.03, 5.9, 48.74], [-3.35, 5.46, 48.74], [-3.34, 5.48, 45.46], [-2.01, 5.92, 45.46], [-2.03, 5.92, 42.18], [-3.35, 5.48, 42.18], [-3.35, 5.48, 39.0], [-2.03, 5.92, 39.0], [-2.05, 5.89, 35.69], [-3.37, 5.45, 35.66], [-3.32, 5.45, 32.34], [-2.0, 5.89, 32.34], [0.32, 5.38, 48.74], [-1.0, 4.94, 48.74], [-0.98, 4.96, 45.46], [0.34, 5.4, 45.46], [0.32, 5.39, 42.18], [-1.0, 4.95, 42.18], [-1.0, 4.95, 39.0], [0.33, 5.39, 39.0], [0.31, 5.36, 35.77], [-1.01, 4.92, 35.73], [-0.96, 4.93, 32.43], [0.35, 5.37, 32.59], [1.11, 3.02, 48.74], [-0.21, 2.58, 48.74], [-0.2, 2.6, 45.46], [1.13, 3.04, 45.46], [1.11, 3.04, 42.18], [-0.21, 2.6, 42.18], [-0.21, 2.6, 39.0], [1.11, 3.04, 39.0], [1.1, 3.01, 35.77], [-0.23, 2.57, 35.76], [-0.18, 2.58, 32.49], [1.14, 3.02, 32.53]], "relaxed_positions_A": [[-1.97, 3.93, 7.26], [-3.93, 5.89, 8.85], [-3.93, 3.93, 10.09], [-1.97, 5.89, 10.09], [-1.97, 3.93, 11.34], [-3.93, 5.89, 12.88], [-1.96, 3.93, 15.43], [-3.93, 5.89, 16.98], [-3.93, 3.93, 18.23], [-1.96, 5.89, 18.23], [-1.96, 3.93, 19.48], [-3.93, 5.89, 21.03], [-1.96, 3.93, 23.58], [-3.92, 5.89, 25.12], [-3.92, 3.92, 26.36], [-1.96, 5.89, 26.36], [-1.96, 3.93, 27.6], [-3.93, 5.89, 29.14], [-1.97, 7.86, 7.26], [-3.93, 9.81, 8.85], [-3.93, 7.85, 10.09], [-1.97, 9.82, 10.09], [-1.97, 7.85, 11.34], [-3.93, 9.81, 12.88], [-1.96, 7.85, 15.43], [-3.93, 9.81, 16.98], [-3.93, 7.85, 18.23], [-1.96, 9.81, 18.23], [-1.96, 7.85, 19.48], [-3.93, 9.81, 21.03], [-1.96, 7.85, 23.58], [-3.93, 9.82, 25.12], [-3.92, 7.85, 26.36], [-1.97, 9.81, 26.36], [-1.96, 7.85, 27.6], [-3.93, 9.81, 29.18], [-5.89, 3.93, 7.26], [-0.01, 1.96, 8.85], [-0.0, 0.0, 10.09], [-5.89, 5.89, 10.09], [-5.89, 3.93, 11.34], [0.0, 1.96, 12.88], [-5.89, 3.93, 15.43], [0.0, 1.96, 16.98], [0.0, 0.0, 18.23], [-5.89, 5.89, 18.23], [-5.89, 3.93, 19.48], [0.0, 1.96, 21.03], [-5.89, 3.93, 23.58], [-0.0, 1.96, 25.12], [3.93, 7.85, 26.36], [-5.89, 5.89, 26.36], [-5.89, 3.92, 27.6], [0.01, 1.96, 29.17], [1.96, 3.93, 7.26], [-0.01, 5.89, 8.85], [-0.0, 3.93, 10.09], [1.96, 5.89, 10.09], [1.96, 3.93, 11.34], [0.0, 5.89, 12.88], [-5.89, 7.85, 15.43], [0.0, 5.89, 16.98], [0.0, 3.93, 18.23], [1.96, 5.89, 18.23], [-5.89, 7.85, 19.48], [0.0, 5.89, 21.03], [-5.89, 7.85, 23.58], [0.0, 5.89, 25.12], [-0.0, 3.92, 26.36], [1.96, 5.89, 26.36], [1.96, 3.93, 27.6], [0.01, 5.89, 29.17], [1.96, 7.86, 7.26], [-0.01, 9.81, 8.85], [-0.0, 7.85, 10.09], [-1.97, 1.96, 10.09], [1.96, 7.85, 11.34], [-3.93, 1.96, 12.88], [1.96, 7.85, 15.43], [-3.93, 1.96, 16.98], [0.0, 7.85, 18.23], [-1.96, 1.96, 18.23], [1.96, 7.85, 19.48], [-3.93, 1.96, 21.03], [1.96, 7.85, 23.58], [-0.0, 9.81, 25.12], [0.0, 7.85, 26.36], [-1.96, 1.97, 26.36], [1.96, 7.85, 27.6], [-3.92, 1.97, 29.14], [-5.92, 4.58, 48.75], [-7.24, 4.14, 48.75], [-7.22, 4.17, 45.47], [-5.9, 4.61, 45.47], [-5.92, 4.6, 42.2], [-7.24, 4.16, 42.2], [-7.24, 4.16, 39.01], [-5.91, 4.6, 39.01], [-5.98, 4.58, 35.72], [-7.3, 4.14, 35.79], [-7.24, 4.15, 32.53], [-5.93, 4.59, 32.39], [-3.56, 4.06, 48.75], [-4.88, 3.62, 48.75], [-4.86, 3.64, 45.47], [-3.54, 4.08, 45.47], [-3.56, 4.08, 42.2], [-4.88, 3.64, 42.2], [-4.88, 3.64, 39.01], [-3.56, 4.08, 39.01], [-3.62, 4.06, 35.66], [-4.94, 3.62, 35.66], [-4.89, 3.62, 32.35], [-3.57, 4.06, 32.31], [-1.21, 3.54, 48.75], [-2.53, 3.1, 48.75], [-2.51, 3.12, 45.47], [-1.19, 3.56, 45.47], [-1.21, 3.55, 42.2], [-2.53, 3.11, 42.2], [-2.53, 3.11, 39.01], [-1.2, 3.55, 39.01], [-1.27, 3.54, 35.74], [-2.59, 3.09, 35.68], [-2.53, 3.1, 32.38], [-1.21, 3.54, 32.41], [-3.56, 10.6, 48.75], [2.97, 6.24, 48.75], [2.99, 6.26, 45.47], [-3.54, 10.63, 45.47], [-3.56, 10.62, 42.2], [2.97, 6.25, 42.2], [2.97, 6.25, 39.01], [-3.56, 10.62, 39.01], [-3.62, 10.6, 35.79], [2.91, 6.23, 35.84], [2.96, 6.24, 32.62], [-3.56, 10.61, 32.58], [-1.21, 10.08, 48.75], [-2.53, 9.64, 48.75], [-2.51, 9.66, 45.47], [-1.19, 10.1, 45.47], [-1.21, 10.1, 42.2], [-2.53, 9.66, 42.2], [-2.53, 9.66, 39.01], [-1.2, 10.1, 39.01], [-1.27, 10.08, 35.69], [-2.59, 9.64, 35.74], [-2.53, 9.64, 32.45], [-1.21, 10.08, 32.37], [-2.78, 1.71, 48.75], [-0.17, 9.12, 48.75], [-0.15, 9.14, 45.47], [-2.76, 1.73, 45.47], [-2.78, 1.72, 42.2], [-0.17, 9.13, 42.2], [-0.17, 9.13, 39.01], [-2.77, 1.72, 39.01], [-2.83, 1.7, 35.72], [-0.23, 9.11, 35.69], [-0.18, 9.12, 32.41], [-2.78, 1.71, 32.45], [-0.42, 1.18, 48.75], [2.18, 8.59, 48.75], [2.2, 8.62, 45.47], [-0.4, 1.2, 45.47], [-0.42, 1.2, 42.2], [2.18, 8.61, 42.2], [2.19, 8.61, 39.01], [-0.42, 1.2, 39.01], [-0.48, 1.18, 35.8], [2.12, 8.59, 35.79], [2.18, 8.6, 32.55], [-0.43, 1.19, 32.59], [-5.13, 8.77, 48.75], [1.4, 4.41, 48.75], [1.42, 4.43, 45.47], [-5.11, 8.79, 45.47], [-5.13, 8.79, 42.2], [1.4, 4.42, 42.2], [1.4, 4.42, 39.01], [-5.13, 8.79, 39.01], [-5.19, 8.77, 35.82], [1.34, 4.4, 35.83], [1.39, 4.41, 32.6], [-5.14, 8.77, 32.61], [-2.78, 8.25, 48.75], [-4.1, 7.81, 48.75], [-4.08, 7.83, 45.47], [-2.76, 8.27, 45.47], [-2.78, 8.26, 42.2], [-4.1, 7.82, 42.2], [-4.1, 7.82, 39.01], [-2.77, 8.26, 39.01], [-2.84, 8.24, 35.73], [-4.16, 7.8, 35.77], [-4.1, 7.81, 32.51], [-2.79, 8.25, 32.41], [-0.42, 7.73, 48.75], [-1.74, 7.28, 48.75], [-1.72, 7.31, 45.47], [-0.4, 7.75, 45.47], [-0.42, 7.74, 42.2], [-1.74, 7.3, 42.2], [-1.74, 7.3, 39.01], [-0.42, 7.74, 39.01], [-0.48, 7.72, 35.73], [-1.8, 7.28, 35.71], [-1.75, 7.29, 32.39], [-0.43, 7.72, 32.43], [1.94, 7.2, 48.75], [0.61, 6.76, 48.75], [0.63, 6.78, 45.47], [1.95, 7.22, 45.47], [1.93, 7.22, 42.2], [0.61, 6.78, 42.2], [0.62, 6.78, 39.01], [1.94, 7.22, 39.01], [1.87, 7.2, 35.82], [0.55, 6.76, 35.8], [0.61, 6.76, 32.54], [1.93, 7.2, 32.6], [-4.35, 6.42, 48.75], [-5.67, 5.98, 48.75], [-5.65, 6.0, 45.47], [-4.33, 6.44, 45.47], [-4.35, 6.43, 42.2], [-5.67, 5.99, 42.2], [-5.67, 5.99, 39.01], [-4.34, 6.43, 39.01], [-4.41, 6.41, 35.72], [-5.73, 5.97, 35.74], [-5.67, 5.98, 32.48], [-4.35, 6.42, 32.47], [-1.99, 5.89, 48.75], [-3.31, 5.45, 48.75], [-3.29, 5.47, 45.47], [-1.97, 5.91, 45.47], [-1.99, 5.91, 42.2], [-3.31, 5.47, 42.2], [-3.31, 5.47, 39.01], [-1.99, 5.91, 39.01], [-2.05, 5.89, 35.7], [-3.37, 5.45, 35.66], [-3.32, 5.45, 32.37], [-2.0, 5.9, 32.35], [0.36, 5.37, 48.75], [-0.96, 4.93, 48.75], [-0.94, 4.95, 45.47], [0.38, 5.39, 45.47], [0.36, 5.39, 42.2], [-0.96, 4.95, 42.2], [-0.95, 4.95, 39.01], [0.37, 5.39, 39.01], [0.3, 5.37, 35.8], [-1.02, 4.93, 35.74], [-0.96, 4.93, 32.44], [0.35, 5.37, 32.59], [1.15, 3.01, 48.75], [-0.17, 2.57, 48.75], [-0.15, 2.6, 45.47], [1.17, 3.04, 45.47], [1.15, 3.03, 42.2], [-0.17, 2.59, 42.2], [-0.17, 2.59, 39.01], [1.15, 3.03, 39.01], [1.09, 3.01, 35.79], [-0.23, 2.57, 35.79], [-0.18, 2.58, 32.52], [1.14, 3.02, 32.55]], "largest_force_eV_per_A": 0.053}, "notes_on_the_results": {"warnings": ["In the slab of BN, the elements' potentials have shifted from the bulk's by amounts that differ by 0.25 eV, and their mean places its edges.", "The comparison with measurements had no search of the whole zone, and took every spin–orbit shift from r²SCAN, so it doesn't test how the edges of BiOBr are found here."]}, "run_times": ["structure search with the learned potential PET-MAD and D3 (270 atoms): 2,376 s on 16 vCPUs (AMD EPYC).", "r²SCAN+rVV10 potentials and edges of a bulk crystal in our DFT code, 2 runs (4 to 6 atoms): 3 to 6 s each on 16 vCPUs (AMD EPYC).", "HSE06 band edges of a bulk crystal in our DFT code, 2 runs (4 to 6 atoms): 4 to 8 s each on 16 vCPUs (AMD EPYC).", "r²SCAN+rVV10 relaxation of a slab in our DFT code, 3 runs (90 to 270 atoms): 88 to 606 s each on 16 vCPUs (Intel Xeon).", "r²SCAN+rVV10 single point of a slab in our DFT code (270 atoms): 281 s on 60 vCPUs (Intel Xeon).", "r²SCAN+rVV10 single point of a slab in our DFT code, 2 runs (90 to 180 atoms): 112 to 156 s each on 16 vCPUs (Intel Xeon).", "HSE06 band edges of BiOBr, at listed points and over the zone, in our DFT code (6 atoms): 13 s on 16 vCPUs (AMD EPYC).", "HSE06 band edges of BiOBr over the zone, without and with spin–orbit coupling, each started from r²SCAN, in our DFT code (6 atoms): 175 s on 16 vCPUs (Intel Xeon).", "HSE06 band edges of BN, at listed points and over the zone, in our DFT code (4 atoms): 6 s on 16 vCPUs (AMD EPYC)."]}